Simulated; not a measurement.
{"formula": "Ba3Ca2Ge2N6", "space_group": "C2/c", "property": "band gap", "method": {"name": "HSE06, without phonons or spin–orbit coupling, but for the values that name the coupling", "program": "dft", "known_error": "In our tests on 150 semiconductors to which it gave 1 to 4 eV, HSE06 missed the measured gap by 0.3 eV on average, and was up to about 1 eV too narrow in ionic ones."}, "notes": ["Coordinates of k are in the reciprocal axes of the conventional cell."], "values": {"band_gap_eV": 2.62, "gap_type": "indirect", "valence_top_at": "zone-boundary point k = (1, 0, 0)", "conduction_bottom_at": "Γ", "least_direct_gap_eV": 2.8, "least_direct_gap_at": "Γ", "band_gap_with_spin_orbit_eV": 2.62}, "structure": {"cell": {"a": 10.241, "b": 6.894, "c": 13.647, "beta": 101.2}, "sites": [["Ba", "4e", 0, 0.1021, 0.25], ["Ba", "8f", 0.0571, 0.2373, 0.992], ["Ca", "8f", 0.152, 0.4325, 0.7187], ["Ge", "8f", 0.2194, 0.3584, 0.4181], ["N", "8f", 0.0547, 0.4653, 0.3682], ["N", "8f", 0.164, 0.0957, 0.6673], ["N", "8f", 0.2088, 0.081, 0.4432]], "relaxed_in": "r²SCAN", "starting_structure": "a guess, made by putting other elements into another crystal's structure, and relaxing or resizing it with learned potentials"}, "ground_state": {"method": "r²SCAN", "program": "dft", "energy_above_hull_meV_per_atom": 0, "band_gap_eV": 1.97, "magnetic_order": "none"}, "notes_on_the_results": {"notes": ["Spin–orbit coupling doesn't change the gap in r²SCAN on this structure, and so is taken not to change HSE06's."]}, "run_times": {"this_property": ["HSE06 single point with band energies (26 atoms, 30 k-points, bands at 6 k-points): 43 s on 32 vCPUs (AMD EPYC).", "r²SCAN+SOC single point with band energies (26 atoms, 24 k-points, with a search for the band edges over many further k-points): 33 s on 16 vCPUs (AMD EPYC).", "Together these used 32 vCPU-minutes.", "Of these, the runs added for a study of the band edges with spin–orbit coupling (methods run: r²SCAN+SOC) used 8.8 vCPU-minutes.", "A calculation may also rest on runs that weren't added for it."]}}